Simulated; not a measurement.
{"property": "how strain changes a point defect's energies", "host": "wurtzite AlN", "formula": "AlN", "defect": "Ge on a site of Al paired with Li on a site of Al", "symbol": "Ge_Al–Li_Al", "method": "Plane-wave PAW DFT, in a supercell of 300 sites with one k-point at Γ, Gaussian smearing of 0.01 eV and no symmetry, at 0 K and without vibrations, dispersion or spin–orbit coupling. Each charge starts from its own lowest site, structure and spin, which a search of many sites, rebonded shapes and random moves had found in r²SCAN and HSE06, without strain and with an older build. HSE06 relaxed the atoms to 0.005 eV/Å without strain, and to 0.01 at each strain of the series. DD-r²SCAN and r²SCAN each moved the atoms again, without strain. Each method has its own lattice and elastic constants, and its cutoff's middle is 510 eV in HSE06, 570 eV in DD-r²SCAN and 570 eV in r²SCAN. DD-r²SCAN is a dielectric-dependent global hybrid on r²SCAN, whose 23.6% of exact exchange is the inverse of r²SCAN's optical permittivity. G₀W₀ gives only the slope of the host's gap, on r²SCAN's orbitals and lattice and among 6×6×2 k-points, and warned that its gap or screening isn't converged. Each relaxed cell was searched for lower electronic states, with an open shell's net spin held. A strained one starts from the unstrained structure and magnetic order, so another form may come lower under strain. Dipoles come from the stress less the perfect supercell's, averaged over the defect's own symmetry. Charged formation energies have Kumagai and Oba's correction, with r²SCAN's static permittivity and its slope in the strain. Their dipoles take the band edge's own slope, in place of the program's estimated offset.", "known_error": "Against measurements, and as a share of their mean size, HSE06 missed the volumes of 12 dopants in Si, Ge, GaAs and diamond by 20% on average, the pressure shifts of 16 levels in Si, Ge, GaAs and InP by 19%, and the traceless dipoles of 6 defects in Si and diamond by 26%, with every clear sign right. Most of those levels' shifts are largely the band's own. No other host was checked, and so no oxide or nitride.", "definitions": "Strain and stress are positive in tension. The conventional cell's a lies along x and its b in the plane of x and y, and tensors are listed as xx, yy, zz, yz, xz and xy. The elastic dipole is minus the formation energy's slope in the strain, with the atoms' chemical potentials fixed. The relaxation volume is that energy's slope in the pressure, where 1 Å³ is 6.24 meV/GPa. It's the crystal's change of volume at a fixed number of sites. An atom's listed neighbours are only its nearest, and may leave out bonds that are over about a tenth longer. A charged defect's values depend on where its electrons go, and have the Fermi level tied to the valence band's top unless they name the conduction band. Where a strain splits either edge, dipoles and slopes take its mean, while the series takes the highest valence state and the lowest conduction one. Under biaxial strain the crystal is a film on the named plane with a free face, and under uniaxial stress a bar along the named direction with free sides, both by linear elasticity. Slopes are for the printed orientation under each equivalent plane or direction. The series takes at each sign the one that lowers the energy most, as if the defect could turn. Each charge is oriented and turned by itself, so the difference of two charges' printed slopes needn't be a level's. The values hold only for the printed form and its copies under the host's symmetry. Any form on an unlike site or along an unlike bond (basal instead of along c, or the reverse) wasn't strained, though it can lie close in energy and have slopes of the other sign.", "notes": ["At the charge +1: Another spin lay close in the search, so the spin is uncertain."], "host_crystal": {"space_group": "P6_3mc", "a_b_c_Å": {"HSE06": [3.105, 3.105, 4.968], "DD-r²SCAN": [3.094, 3.094, 4.951], "r²SCAN": [3.107, 3.107, 4.979]}, "volume_per_atom_Å3": {"HSE06": 10.37, "DD-r²SCAN": 10.26, "r²SCAN": 10.41}, "bulk_modulus_GPa": {"HSE06": 212, "DD-r²SCAN": 220, "r²SCAN": 210}, "elastic_constants_in_HSE06_GPa": {"C11": 406, "C12": 140, "C13": 110, "C33": 381, "C44": 123, "C66": 133}, "band_gap_eV": {"HSE06": 5.62, "DD-r²SCAN": 6.79, "r²SCAN": 4.91}, "gap_under_pressure_meV_per_GPa": {"HSE06": 43.7, "DD-r²SCAN": 43.8, "r²SCAN": 42.1, "G₀W₀": 47.5}, "dipole_to_add_per_unit_charge_for_the_conduction_band_in_HSE06_eV": [12.2, 12.2, 4.4, 0.0, 0.0, 0.0]}, "states": [{"charge": 1, "net_spin_μB": 2, "structure_in_HSE06": {"point_group_within_0.04_Å": "1", "in_words": "One Ge has 4 N at 1.82 to 1.89 Å, and lies on a site of Al, which in the perfect crystal has 4 neighbours at a mean 1.89 Å. One Li has 2 N at 1.90 to 1.92 Å and 1 N at 2.16 Å, and lies 0.19 Å from a site of Al, which in the perfect crystal has 4 neighbours at a mean 1.89 Å. The largest moments, in μB, are 0.68 on N and 0.64 on N.", "nearest_atoms_Å": ["Ge -0.78 -1.30 0.08", "Li 0.78 1.30 -0.08", "N -0.87 0.41 -0.51", "N 0.76 -2.20 -0.49", "N -2.31 -2.22 -0.49", "N -0.77 -1.32 1.97", "N 2.43 0.45 -0.49", "N 0.79 3.40 -0.57", "N 0.79 1.38 2.20"]}, "Bader_charges_and_volumes_in_HSE06": "Ge +2.13 e and 8.3 Å³; Li +0.87 e and 3.0 Å³; the perfect host's Al +2.48 e and 3.7 Å³; the perfect host's N -2.48 e and 17.0 Å³", "elastic_dipole_eV": {"HSE06": [5.2, 2.3, 10.8, -0.6, 0.3, 1.0], "DD-r²SCAN": [5.2, 2.4, 11.2, -0.6, 0.2, 0.8], "r²SCAN": [4.8, 1.7, 9.9, -0.4, 0.6, 1.6]}, "relaxation_volume_Å3": {"HSE06": 4.8, "DD-r²SCAN": 4.8, "r²SCAN": 4.4}, "relaxation_volume_with_the_Fermi_level_at_the_conduction_band_Å3": {"HSE06": 11.8, "DD-r²SCAN": 11.8, "r²SCAN": 11.2}, "slopes_of_the_formation_energy": {"meV_per_%_of_biaxial_strain": {"(0 0 1)": {"HSE06": -12, "DD-r²SCAN": -12, "r²SCAN": -11}}, "meV_per_%_of_strain_under_uniaxial_stress": {"[1 0 0]": {"HSE06": -23, "DD-r²SCAN": -22, "r²SCAN": -23}, "[1 1 0]": {"HSE06": -6, "DD-r²SCAN": -5, "r²SCAN": -12}, "[0 1 0]": {"HSE06": 16, "DD-r²SCAN": 14, "r²SCAN": 24}}}}, {"charge": 0, "net_spin_μB": 1, "structure_in_HSE06": {"point_group_within_0.04_Å": "m", "in_words": "One Ge has 4 N at 1.82 to 1.89 Å, and lies on a site of Al, which in the perfect crystal has 4 neighbours at a mean 1.89 Å. One Li has 3 N at 1.94 to 1.99 Å and 1 N at 2.32 Å, and lies 0.18 Å from a site of Al, which in the perfect crystal has 4 neighbours at a mean 1.89 Å. The largest moments, in μB, are 0.65 on N.", "nearest_atoms_Å": ["Ge -0.79 0.46 -1.13", "Li 0.79 -0.46 1.13", "N -0.89 0.51 0.69", "N 0.75 -0.43 -1.75", "N -2.32 -0.44 -1.77", "N -0.78 2.23 -1.77", "N 2.42 0.51 0.72", "N 0.77 -2.35 0.72", "N 0.77 -0.45 3.45"]}, "Bader_charges_and_volumes_in_HSE06": "Ge +2.12 e and 8.3 Å³; Li +0.87 e and 2.9 Å³", "elastic_dipole_eV": {"HSE06": [6.1, 6.2, 2.5, -0.3, 0.5, 0.1], "DD-r²SCAN": [6.1, 6.2, 2.6, -0.2, 0.4, 0.1], "r²SCAN": [6.0, 6.2, 1.8, -0.4, 0.6, 0.1]}, "relaxation_volume_Å3": {"HSE06": 3.6, "DD-r²SCAN": 3.5, "r²SCAN": 3.4}, "slopes_of_the_formation_energy": {"meV_per_%_of_biaxial_strain": {"(0 0 1)": {"HSE06": -108, "DD-r²SCAN": -108, "r²SCAN": -113}}, "meV_per_%_of_strain_under_uniaxial_stress": {"[1 0 0], [0 1 0]": {"HSE06": -38, "DD-r²SCAN": -38, "r²SCAN": -39}, "[1 1 0]": {"HSE06": -40, "DD-r²SCAN": -40, "r²SCAN": -42}}}}, {"charge": -1, "net_spin_μB": 0, "structure_in_HSE06": {"point_group_within_0.1_Å": "m", "in_words": "One Ge has 4 N at 1.81 to 1.89 Å, and lies on a site of Al, which in the perfect crystal has 4 neighbours at a mean 1.89 Å. One Li has 4 N at 2.01 to 2.06 Å, and lies on a site of Al, which in the perfect crystal has 4 neighbours at a mean 1.89 Å.", "nearest_atoms_Å": ["Ge -0.79 0.46 -1.24", "Li 0.79 -0.46 1.24", "N -0.90 0.52 0.57", "N 0.74 -0.43 -1.88", "N -2.33 -0.43 -1.89", "N -0.79 2.23 -1.89", "N 2.42 0.52 0.58", "N 0.76 -2.35 0.58", "N 0.76 -0.44 3.27"]}, "Bader_charges_and_volumes_in_HSE06": "Ge +2.12 e and 8.3 Å³; Li +0.87 e and 2.9 Å³", "elastic_dipole_eV": {"HSE06": [8.4, 8.5, -2.3, -0.1, 0.2, 0.1], "DD-r²SCAN": [8.5, 8.6, -2.4, -0.1, 0.2, 0.1], "r²SCAN": [8.3, 8.4, -2.4, -0.1, 0.2, 0.1]}, "relaxation_volume_Å3": {"HSE06": 3.4, "DD-r²SCAN": 3.2, "r²SCAN": 3.3}, "relaxation_volume_with_the_Fermi_level_at_the_conduction_band_Å3": {"HSE06": -3.6, "DD-r²SCAN": -3.8, "r²SCAN": -3.4}, "slopes_of_the_formation_energy": {"meV_per_%_of_biaxial_strain": {"(0 0 1)": {"HSE06": -182, "DD-r²SCAN": -185, "r²SCAN": -180}}, "meV_per_%_of_strain_under_uniaxial_stress": {"[1 0 0], [0 1 0]": {"HSE06": -64, "DD-r²SCAN": -65, "r²SCAN": -64}, "[1 1 0]": {"HSE06": -65, "DD-r²SCAN": -67, "r²SCAN": -65}}}}], "levels": [{"transition": "(+1/0)", "notes": ["These charges' lowest forms are different centres, on unlike sites, along unlike axes or with their parts exchanged. So this level and its shifts hold only if the defect can move from one to the other."], "above_the_valence_band_eV": {"HSE06": 0.64, "DD-r²SCAN": 1.17, "r²SCAN": 0.22}, "growth_of_its_distance_from_the_valence_band_meV_per_GPa": {"HSE06": -8, "DD-r²SCAN": -8, "r²SCAN": -6}, "growth_of_its_distance_from_the_conduction_band_meV_per_GPa": {"HSE06": 51, "DD-r²SCAN": 52, "r²SCAN": 48}}, {"transition": "(0/-1)", "above_the_valence_band_eV": {"HSE06": 1.35, "DD-r²SCAN": 1.9, "r²SCAN": 0.9}, "growth_of_its_distance_from_the_valence_band_meV_per_GPa": {"HSE06": -2, "DD-r²SCAN": -2, "r²SCAN": -1}, "growth_of_its_distance_from_the_conduction_band_meV_per_GPa": {"HSE06": 45, "DD-r²SCAN": 46, "r²SCAN": 43}}], "agreement_of_the_methods": "Each of the defect's volumes and slopes has 3 methods. Of the 18 that aren't close to zero, they agree on every sign, and their range is a median 6% of the largest size. They agree on the order of the charges' volumes.", "series_in_HSE06": {"hydrostatic_pressure": {"volume_change_%": [-1.5, 0.0, 1.5], "pressure_GPa": [3.27, 0.0, -3.08], "band_gap_eV": [5.761, 5.623, 5.485], "charge_+1": {"change_in_formation_energy_meV": [93, 0, -99], "the_same_at_the_conduction_band_meV": [231, 0, -236], "mean_distance_from_Ge_to_its_4_nearest_N_Å": [1.856, 1.864, 1.871], "mean_distance_from_Li_to_its_2_nearest_N_Å": [1.899, 1.91, 1.921]}, "charge_0": {"change_in_formation_energy_meV": [68, 0, -75], "mean_distance_from_Ge_to_its_4_nearest_N_Å": [1.86, 1.867, 1.874], "mean_distance_from_Li_to_its_3_nearest_N_Å": [1.939, 1.955, 1.97]}, "charge_-1": {"change_in_formation_energy_meV": [62, 0, -69], "mean_distance_from_Ge_to_its_4_nearest_N_Å": [1.859, 1.867, 1.874], "mean_distance_from_Li_to_its_4_nearest_N_Å": [2.009, 2.028, 2.047]}, "(+1/0)_between_different_centres_above_the_valence_band_eV": [0.615, 0.64, 0.664], "(0/-1)_above_the_valence_band_eV": [1.348, 1.354, 1.36]}, "biaxial_strain_on_(0 0 1)": {"strain_%": [-2.0, -1.0, 0.0, 1.0, 2.0], "stress_GPa": [-10.51, -5.05, 0.0, 4.65, 8.92], "volume_change_per_unit_strain": 1.42, "band_gap_eV": [6.014, 5.84, 5.623, 5.405, 5.189], "rise_of_the_valence_top_beyond_its_mean_slope_meV": [28, -2, 0, -4, -15], "charge_+1": {"change_in_formation_energy_meV": [15, 1, 0, -24, -69], "the_same_at_the_conduction_band_meV": [407, 218, 0, -242, -503], "mean_distance_from_Ge_to_its_4_nearest_N_Å": [1.851, 1.857, 1.864, 1.87, 1.877], "mean_distance_from_Li_to_its_2_nearest_N_Å": [1.882, 1.896, 1.91, 1.926, 1.943]}, "charge_0": {"change_in_formation_energy_meV": [198, 104, 0, -112, -232], "mean_distance_from_Ge_to_its_4_nearest_N_Å": [1.851, 1.859, 1.867, 1.875, 1.884], "mean_distance_from_Li_to_its_3_nearest_N_Å": [1.91, 1.932, 1.955, 1.979, 2.004]}, "charge_-1": {"change_in_formation_energy_meV": [309, 178, 0, -185, -376], "mean_distance_from_Ge_to_its_4_nearest_N_Å": [1.85, 1.858, 1.867, 1.875, 1.884], "mean_distance_from_Li_to_its_4_nearest_N_Å": [1.989, 2.008, 2.028, 2.049, 2.07]}, "(+1/0)_between_different_centres_above_the_valence_band_eV": [0.822, 0.743, 0.64, 0.552, 0.477], "(0/-1)_above_the_valence_band_eV": [1.465, 1.428, 1.354, 1.281, 1.209]}, "uniaxial_stress_along_[1 0 0]_unless_another_is_named": {"strain_%": [-1.0, 0.0, 1.0], "stress_GPa": [-3.53, 0.0, 3.35], "volume_change_per_unit_strain": 0.51, "band_gap_eV": [5.698, 5.623, 5.544], "charge_+1": {"direction": ["[0 1 0]", null, "[1 0 0]"], "change_in_formation_energy_meV": [-22, 0, -25], "the_same_at_the_conduction_band_meV": [53, 0, -104], "mean_distance_from_Ge_to_its_4_nearest_N_Å": [1.861, 1.864, 1.866], "mean_distance_from_Li_to_its_2_nearest_N_Å": [1.907, 1.91, 1.919]}, "charge_0": {"direction": ["[1 0 0]", null, "[1 1 0]"], "change_in_formation_energy_meV": [35, 0, -42], "mean_distance_from_Ge_to_its_4_nearest_N_Å": [1.864, 1.867, 1.87], "mean_distance_from_Li_to_its_3_nearest_N_Å": [1.947, 1.955, 1.963]}, "charge_-1": {"direction": ["[1 0 0]", null, "[1 1 0]"], "change_in_formation_energy_meV": [62, 0, -68], "mean_distance_from_Ge_to_its_4_nearest_N_Å": [1.864, 1.867, 1.87], "mean_distance_from_Li_to_its_4_nearest_N_Å": [2.021, 2.028, 2.035]}, "(+1/0)_between_different_centres_above_the_valence_band_eV": [0.698, 0.64, 0.623], "(0/-1)_above_the_valence_band_eV": [1.381, 1.354, 1.328]}}, "run_times": ["HSE06 relaxation and search for lower states of the perfect supercell, in the DFT code (300 atoms): 30 s on one H100.", "HSE06 relaxation and search for lower states, in the DFT code, 3 runs (300 atoms): 35 to 42 s each on one H100.", "HSE06 relaxations and searches for lower states under strain of the perfect supercell, in the DFT code, 5 runs (300 atoms): 50 to 97 s each on one H200.", "HSE06 relaxations and searches for lower states under strain, in the DFT code, 3 runs (300 atoms): 197 to 221 s each on one H100.", "DD-r²SCAN relaxation and search for lower states of the perfect supercell, in the DFT code (300 atoms): 43 s on one H200.", "DD-r²SCAN relaxation and search for lower states, in the DFT code, 3 runs (300 atoms): 44 to 53 s each on one H100.", "r²SCAN relaxation and search for lower states of the perfect supercell, in the DFT code (300 atoms): 66 s on 16 vCPUs (AMD EPYC).", "r²SCAN relaxation and search for lower states, in the DFT code, 3 runs (300 atoms): 127 to 322 s each on 16 vCPUs (AMD EPYC 9755, Intel Xeon 6975P-C)."]}